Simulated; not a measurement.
{"material": "amorphous Ge₂₈Si₂₀Te₅₂", "family": "chalcogenide glasses", "design": {"Ge": 28, "As": 0, "Sb": 0, "Si": 20, "Ga": 0, "chalcogens": {"Te": 100}}, "nominal_atomic_percent": {"Ge": 28, "Si": 20, "Te": 52.0}, "method": "One small cell of this glass, which a learned potential quenched from the melt. r²SCAN-D3 in the DFT code relaxed the atoms without spin, in a cell whose volume the potential had set, and HSE06 was run on the result. A gap lies between a cell's highest filled and lowest empty levels at Γ. The gap without tail states leaves about four orbitals per hundred atoms out of each band. The formation energy is from the elements' crystals, with no correction. The quench is many orders of magnitude faster than any real melt's, and the glass has no hydrogen or pores, so a deposited film may be denser or lighter. This composition may crystallise or unmix when it is really melted. In tests r²SCAN-D3 lowered the potential's resting cells by 20 to 75 meV/atom, so the potential's structures are approximate.", "check_against_measurements": "None of these values has been checked against measurements.", "atoms_in_the_cell": {"Ge": 23, "Si": 16, "Te": 42}, "shows_crystalline_order": false, "formation_energy_ev_per_atom": 0.049, "r2scan_gap_ev": 0.621, "r2scan_gap_without_tail_states_ev": 1.287, "hse06_gap_ev": 0.852, "hse06_gap_without_tail_states_ev": 1.635, "relaxation": {"converged": true, "steps": 10, "energy_change_ev": -1.937, "largest_force_left_ev_per_angstrom": 0.057}, "structure_from_the_learned_potential": {"cubic_cell_side_angstrom": 13.834, "positions_angstrom": {"Ge": [[6.412, 6.801, 4.466], [5.228, 10.158, 9.943], [0.403, 9.62, 5.224], [10.609, 3.098, 6.711], [13.12, 12.044, 12.743], [2.559, 4.544, 7.983], [7.036, 8.349, 8.929], [5.682, 0.651, 9.929], [12.967, 8.408, 0.291], [5.012, 3.466, 0.359], [7.133, 2.975, 6.26], [0.443, 5.975, 3.671], [6.492, 10.794, 2.793], [10.632, 5.061, 0.759], [10.228, 10.96, 4.498], [13.594, 9.618, 2.625], [9.467, 8.655, 5.113], [1.61, 10.933, 8.428], [8.044, 12.228, 7.319], [9.865, 5.276, 3.229], [10.006, 1.101, 12.072], [3.568, 8.471, 6.386], [8.034, 5.978, 9.036]], "Si": [[4.612, 13.62, 13.478], [1.438, 11.009, 13.29], [11.383, 8.423, 12.203], [13.57, 3.935, 4.813], [5.145, 2.51, 2.615], [3.591, 3.651, 4.066], [2.838, 3.01, 10.972], [2.817, 5.612, 2.962], [11.516, 11.982, 6.265], [12.072, 11.485, 2.971], [13.634, 2.028, 12.637], [3.63, 1.853, 12.923], [8.996, 5.69, 12.888], [9.726, 5.316, 10.658], [6.901, 13.311, 13.076], [3.515, 11.782, 12.501]], "Te": [[1.866, 11.121, 1.925], [8.082, 12.42, 4.446], [8.91, 5.358, 6.597], [6.671, 5.644, 0.017], [7.469, 2.728, 3.538], [13.301, 0.162, 11.002], [0.526, 4.003, 11.292], [1.051, 7.171, 6.073], [4.082, 5.234, 10.406], [11.597, 10.673, 11.102], [5.016, 9.765, 12.581], [11.865, 6.667, 10.414], [1.536, 1.454, 0.523], [8.981, 8.224, 12.863], [6.466, 3.983, 9.751], [4.739, 4.499, 6.166], [9.239, 9.664, 8.558], [13.166, 13.076, 4.684], [3.002, 5.317, 0.485], [8.025, 8.404, 2.838], [7.566, 12.632, 10.73], [1.273, 8.612, 12.594], [2.683, 10.977, 5.873], [7.75, 1.8, 13.502], [10.042, 2.914, 9.946], [8.006, 11.585, 0.687], [12.679, 10.061, 7.436], [1.569, 2.181, 4.583], [10.355, 13.613, 7.763], [11.554, 7.266, 4.024], [4.074, 7.767, 3.379], [11.467, 2.535, 0.102], [4.598, 0.014, 2.223], [6.354, 8.833, 6.39], [12.984, 4.273, 7.233], [11.63, 12.872, 0.933], [11.351, 3.015, 3.905], [2.718, 1.941, 8.72], [13.171, 5.827, 0.755], [6.04, 0.35, 7.262], [3.546, 12.547, 10.059], [3.005, 8.68, 9.148]]}}, "structure_relaxed_by_dft": {"cubic_cell_side_angstrom": 13.834, "positions_angstrom": {"Ge": [[6.349, 6.762, 3.839], [5.126, 10.24, 9.944], [0.42, 9.506, 5.342], [10.569, 3.044, 6.605], [13.226, 12.046, 12.899], [2.565, 4.12, 7.65], [6.819, 8.238, 8.792], [5.734, 0.349, 10.058], [13.0, 8.306, 0.295], [4.886, 3.62, 0.258], [7.04, 3.068, 6.303], [0.482, 6.342, 3.486], [6.443, 10.966, 2.942], [10.579, 5.098, 0.747], [10.348, 10.868, 4.618], [13.606, 9.251, 2.733], [9.219, 8.713, 4.996], [1.57, 10.98, 8.415], [8.221, 12.018, 7.311], [9.769, 5.252, 3.285], [9.889, 1.162, 11.947], [3.683, 8.525, 6.227], [8.018, 5.94, 8.955]], "Si": [[4.617, 13.668, 13.683], [1.512, 10.971, 13.51], [11.33, 8.501, 12.315], [13.508, 4.273, 4.699], [5.159, 2.706, 2.539], [3.627, 3.962, 3.894], [2.854, 2.697, 10.69], [2.787, 5.889, 2.789], [11.647, 11.765, 6.452], [12.244, 11.273, 3.078], [13.654, 2.251, 12.647], [3.603, 1.848, 12.862], [8.948, 5.794, 12.869], [9.687, 5.436, 10.641], [6.924, 13.511, 13.321], [3.631, 11.702, 12.783]], "Te": [[1.743, 11.04, 2.141], [8.243, 12.415, 4.596], [8.82, 5.228, 6.472], [6.492, 5.736, 13.717], [7.446, 2.876, 3.52], [13.288, 0.227, 11.191], [0.661, 3.99, 11.031], [1.311, 7.128, 6.09], [4.111, 4.863, 10.002], [11.592, 10.791, 11.267], [4.969, 9.567, 12.618], [11.855, 6.752, 10.508], [1.548, 1.734, 0.563], [8.848, 8.359, 12.782], [6.741, 3.709, 9.694], [4.773, 4.693, 6.089], [9.005, 9.789, 8.52], [13.306, 12.825, 4.863], [3.028, 5.536, 0.297], [7.944, 8.648, 2.642], [7.628, 12.554, 11.094], [1.311, 8.622, 12.656], [2.635, 10.987, 5.798], [7.754, 2.056, 13.392], [10.037, 3.022, 9.885], [8.088, 11.926, 1.038], [12.81, 9.785, 7.588], [1.615, 2.559, 4.562], [10.426, 13.324, 7.984], [11.347, 7.228, 4.434], [4.049, 8.055, 3.2], [11.368, 2.573, 0.021], [4.461, 0.228, 2.387], [6.568, 8.519, 6.052], [12.896, 4.317, 7.158], [11.838, 12.839, 1.143], [11.415, 3.064, 3.822], [2.739, 1.542, 8.444], [13.22, 5.739, 0.696], [5.952, 13.239, 7.572], [3.392, 12.6, 10.43], [2.97, 8.74, 9.046]]}}, "run_times": ["a learned potential's quench at 0.5 K/ps in LAMMPS, 4 melts to a run, 4 runs (400 atoms): 6,197 to 6,315 s each on 4 vCPUs (AMD EPYC).", "a learned potential's quench of 6 small cells in LAMMPS (79 atoms): 292 s on 4 vCPUs (AMD EPYC).", "r²SCAN-D3 relaxation, 6 runs (79 to 81 atoms): 138 to 391 s each on 16 vCPUs (AMD EPYC).", "r²SCAN-D3 single point, 6 runs (79 to 81 atoms): 9 to 16 s each on 16 vCPUs (AMD EPYC).", "HSE06 single point, 6 runs (79 to 81 atoms): 24 to 54 s each on 16 vCPUs (AMD EPYC, Intel Xeon)."]}